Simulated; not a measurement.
{"material": "I4/mmm K₂MgH₄(001) on Fm-3m CsH(100)", "family": "junctions of semiconductors and insulators", "design": {"substrate": "CsH", "film": "K2MgH4", "fit": 1}, "method": "One abrupt interface between two stoichiometric slabs in vacuum, at 0 K, with the film strained to the substrate. Each crystal was relaxed beforehand in r²SCAN+rVV10 in VASP. The learned potential PET-MAD ranked its faces and endings, and with D3 chose the arrangement, and but for a ferromagnet set the film's thinning and inner displacements and each slab's far face, which DFT holds as they are. r²SCAN+rVV10 in our DFT code (PAW, 480 eV, dipole correction) relaxed up to 6 Å on each side of the interface, and the same atoms of each slab alone, for up to three pairs of endings. The values are those of the pair with the highest work of separation less what its two cuts cost in the potential. Band edges are those of the unstrained bulk crystals in HSE06, plus any spin–orbit shift from r²SCAN in VASP, lined up by the atoms' potentials in each slab's middle, and followed to the interface along any field there.", "check_against_measurements": {"summary": "The valence offsets were compared with published measurements on 103 pairs, whatever face was measured, and the conduction offsets on 40, many of them derived from measured gaps. They were 0.91 and 0.93 eV off (root mean square). Half of the valence offsets were within 0.38 eV, but 19 missed by over 1 eV, and the worst by 3.9 eV. Sorted afterwards, those with a face that is said to be made neutral by a partly filled plane, or with a warning of a field, did no better than predicting no change, and those with a gap of over 6 eV were about 1.2 eV off. The work and the dipole are unchecked. About a fifth of the library was added after this comparison: most of its magnets, ordered alloys and semimetals, every crystal of over 24 atoms, and those with Pr, Nd or a noble gas.", "properties": {"valence offset": {"bar": "missed, with a mean error in a change of 0.92 eV, against a bar of 0.35 and 1.76 for predicting no change", "least_change_taken_as_resolved": "0.95 eV"}, "conduction offset": {"bar": "missed, with a mean error in a change of 0.70 eV, against a bar of 0.35 and 1.42 for predicting no change", "least_change_taken_as_resolved": "0.95 eV"}}}, "known_limit": "Our DFT code often warns that a k-mesh, which is shifted off Γ, lacks the crystal's symmetry. For 107 bulk crystals with that warning, the HSE06 gaps were within 0.1 eV of VASP's. Its effect on the slabs is untested.", "warnings": ["Nothing tests whether the two crystals would react, or whether this interface could be grown. Other faces, endings or oxygen contents can give very different values."], "substrate": {"formula": "CsH", "space_group": "Fm-3m", "lattice_lengths_A": [6.315, 6.315, 6.315], "face": "(100)", "cells_in_the_ending": 1, "outer_planes_before_relaxing": "CsH, CsH at 3.2 Å", "hse06_gap_eV": 3.22, "spin_orbit_coupling_included": true, "bare_ionisation_energy_eV": 3.6, "bare_electron_affinity_eV": 0.37}, "film": {"formula": "K2MgH4", "space_group": "I4/mmm", "lattice_lengths_A": [3.986, 3.986, 13.451], "face": "(001)", "cells_in_the_ending": 1, "outer_planes_before_relaxing": "KH, MgH₂ at 2.0 Å", "hse06_gap_eV": 4.6, "spin_orbit_coupling_included": false, "bare_ionisation_energy_eV": 4.19, "bare_electron_affinity_eV": -0.42}, "fit": "5 cells of K₂MgH₄(001) on 4 of CsH(100), with [120] along [011], in 79.8 Å² and 153 atoms; the film is strained by +0.2% and +0.2% in the plane and +0.1% along its normal", "values": {"valence_offset_eV": -0.28, "conduction_offset_eV": 1.1, "work_of_separation_J_per_m2": 0.16, "shortest_distance_across_A": 3.01, "interface_dipole_eV": 0.31, "alignment": "straddling (type I), with the lower conduction edge in CsH and the higher valence edge in CsH"}, "standard_errors": {}, "definitions": {"valence_offset_eV": "The film's valence edge less the substrate's.", "conduction_offset_eV": "The film's conduction edge less the substrate's.", "work_of_separation_J_per_m2": "The energy to part the interface into two relaxed slabs, with the film still strained.", "shortest_distance_across_A": "The shortest distance between an atom of the substrate and one of the film.", "interface_dipole_eV": "How far joining raises the film's levels against the substrate's, from where a common vacuum level puts them."}, "search": ["the learned potential PET-MAD, with D3's dispersion, relaxed 32 placings, and has a work of separation of 0.18 J/m² for this one", "CsH ends, before relaxing and in one cell of its face, in CsH, CsH at 3.2 Å", "K₂MgH₄ ends, before relaxing and in one cell of its face, in KH, MgH₂ at 2.0 Å"], "other_endings": [], "bonding": "shortest distance across 3.01 Å (K–H, the film's atom first); contacts within 1.17 times their covalent radii and 0.7 Å of both atoms' shortest: K–Cs 5.0 per nm² at 3.50–3.78 Å", "structure": {"cell_A": [[8.93, 0.0, 0.0], [0.0, 8.93, 0.0], [0.0, 0.0, 50.4]], "symbols": "Cs H Cs H Cs H Cs H Cs H Cs H Cs H Cs H Cs H Cs H Cs H Cs H Cs H Cs H Cs H Cs H Cs H Cs H Cs H Cs H Cs H Cs H Cs H Cs H H K Mg H H K H H K Mg H H K H H K Mg H H K H H K Mg H H K H H K Mg H H K H H K Mg H H K H H K Mg H H K H H K Mg H H K H H K Mg H H K H H K Mg H H K H H K Mg H H K H H K Mg H H K H H K Mg H H K H H K Mg H H K H H K Mg H H K H", "substrate_atoms": 48, "positions_from_the_learned_potential_A": [[2.23, 2.23, 7.12], [8.93, 4.46, 7.18], [0.01, 0.01, 10.27], [2.22, 2.23, 10.26], [2.23, 2.23, 13.44], [0.0, 0.0, 13.44], [0.0, 0.0, 16.59], [2.23, 2.23, 16.59], [2.2, 2.24, 19.7], [8.91, 8.89, 19.74], [8.86, 0.06, 22.86], [2.16, 2.36, 22.72], [2.23, 6.7, 7.12], [8.93, 8.92, 7.18], [0.01, 4.47, 10.27], [2.22, 6.7, 10.26], [2.23, 6.7, 13.44], [-0.0, 4.47, 13.44], [-0.0, 4.47, 16.59], [2.23, 6.7, 16.59], [2.23, 6.69, 19.79], [8.89, 4.48, 19.76], [0.04, 4.56, 22.9], [2.17, 6.74, 23.03], [6.7, 2.23, 7.12], [4.46, 4.46, 7.18], [4.48, 0.01, 10.27], [6.69, 2.23, 10.26], [6.7, 2.23, 13.44], [4.47, -0.0, 13.44], [4.47, -0.0, 16.59], [6.7, 2.23, 16.59], [6.71, 2.21, 19.77], [4.44, 8.91, 19.8], [4.31, 8.87, 22.89], [6.66, 2.12, 22.93], [6.7, 6.7, 7.12], [4.46, 8.92, 7.18], [4.48, 4.47, 10.27], [6.69, 6.7, 10.26], [6.7, 6.7, 13.44], [4.47, 4.47, 13.44], [4.47, 4.47, 16.59], [6.7, 6.7, 16.59], [6.7, 6.7, 19.76], [4.48, 4.46, 19.79], [4.6, 4.4, 22.88], [6.69, 6.71, 22.99], [2.58, 1.7, 43.28], [1.69, 7.95, 43.24], [2.58, 1.7, 41.31], [0.8, 0.81, 41.29], [3.48, 8.85, 41.29], [1.69, 7.95, 39.38], [2.58, 1.7, 39.31], [1.69, 7.95, 36.62], [2.58, 1.7, 36.57], [1.69, 7.95, 34.61], [3.48, 8.85, 34.61], [0.8, 0.81, 34.61], [2.58, 1.7, 32.66], [1.69, 7.95, 32.61], [2.59, 1.69, 29.92], [1.69, 7.94, 29.87], [2.59, 1.66, 27.94], [0.81, 0.79, 27.96], [3.49, 8.83, 27.98], [1.74, 7.85, 25.95], [0.73, 5.2, 25.96], [4.36, 7.05, 43.28], [3.47, 4.38, 43.24], [4.37, 7.06, 41.31], [2.58, 6.17, 41.29], [5.26, 5.27, 41.29], [3.47, 4.38, 39.38], [4.37, 7.06, 39.31], [3.48, 4.38, 36.62], [4.37, 7.06, 36.57], [3.48, 4.38, 34.61], [5.26, 5.28, 34.61], [2.58, 6.17, 34.61], [4.37, 7.06, 32.66], [3.48, 4.38, 32.61], [4.38, 7.07, 29.92], [3.46, 4.39, 29.87], [4.38, 7.08, 27.94], [2.57, 6.16, 27.93], [5.24, 5.3, 27.97], [3.39, 4.37, 26.11], [2.63, 1.62, 25.98], [7.94, 8.84, 43.28], [7.05, 6.16, 43.24], [7.94, 8.84, 41.31], [6.15, 7.95, 41.29], [8.84, 7.06, 41.29], [7.04, 6.17, 39.38], [7.94, 8.85, 39.31], [7.05, 6.17, 36.62], [7.94, 8.85, 36.57], [7.05, 6.17, 34.61], [8.83, 7.06, 34.61], [6.16, 7.95, 34.61], [7.94, 8.85, 32.66], [7.05, 6.17, 32.61], [7.94, 8.84, 29.92], [7.04, 6.18, 29.87], [7.97, 8.84, 27.94], [6.17, 7.98, 27.93], [8.83, 7.05, 27.93], [7.0, 6.24, 25.91], [6.1, 3.59, 25.97], [0.79, 5.27, 43.28], [8.83, 2.59, 43.24], [0.79, 5.27, 41.31], [7.94, 4.38, 41.29], [1.69, 3.49, 41.29], [8.83, 2.59, 39.38], [0.8, 5.27, 39.31], [8.83, 2.6, 36.62], [0.8, 5.28, 36.57], [8.83, 2.6, 34.61], [1.69, 3.49, 34.61], [7.94, 4.38, 34.61], [0.8, 5.28, 32.66], [8.83, 2.6, 32.61], [0.78, 5.27, 29.92], [8.84, 2.59, 29.86], [0.75, 5.27, 27.94], [7.92, 4.39, 27.97], [1.67, 3.47, 27.95], [8.82, 2.56, 26.02], [7.99, 8.86, 25.95], [6.15, 3.48, 43.28], [5.26, 0.8, 43.24], [6.15, 3.49, 41.31], [4.37, 2.59, 41.29], [7.05, 1.7, 41.29], [5.26, 0.81, 39.38], [6.16, 3.49, 39.31], [5.26, 0.81, 36.62], [6.16, 3.49, 36.57], [5.26, 0.81, 34.61], [7.05, 1.7, 34.61], [4.37, 2.6, 34.61], [6.16, 3.49, 32.66], [5.26, 0.81, 32.61], [6.15, 3.51, 29.93], [5.27, 0.82, 29.86], [6.15, 3.54, 27.94], [4.37, 2.6, 27.97], [7.06, 1.72, 27.93], [5.36, 0.9, 26.06], [4.37, 7.09, 25.94]], "relaxed_positions_A": [[2.23, 2.23, 7.12], [8.93, 4.46, 7.18], [0.01, 0.01, 10.27], [2.22, 2.23, 10.26], [2.23, 2.23, 13.44], [0.0, 0.0, 13.44], [0.0, 0.0, 16.59], [2.23, 2.23, 16.59], [2.21, 2.24, 19.69], [8.92, 8.9, 19.72], [8.85, 0.06, 22.84], [2.18, 2.34, 22.68], [2.23, 6.7, 7.12], [8.93, 8.92, 7.18], [0.01, 4.47, 10.27], [2.22, 6.7, 10.26], [2.23, 6.7, 13.44], [0.0, 4.47, 13.44], [0.0, 4.47, 16.59], [2.23, 6.7, 16.59], [2.22, 6.68, 19.77], [8.9, 4.48, 19.74], [0.04, 4.54, 22.87], [2.16, 6.75, 22.97], [6.7, 2.23, 7.12], [4.46, 4.46, 7.18], [4.48, 0.01, 10.27], [6.69, 2.23, 10.26], [6.7, 2.23, 13.44], [4.47, 0.0, 13.44], [4.47, 0.0, 16.59], [6.7, 2.23, 16.59], [6.7, 2.21, 19.75], [4.44, 8.9, 19.77], [4.31, 8.87, 22.86], [6.66, 2.13, 22.86], [6.7, 6.7, 7.12], [4.46, 8.92, 7.18], [4.48, 4.47, 10.27], [6.69, 6.7, 10.26], [6.7, 6.7, 13.44], [4.47, 4.47, 13.44], [4.47, 4.47, 16.59], [6.7, 6.7, 16.59], [6.69, 6.71, 19.75], [4.48, 4.47, 19.76], [4.6, 4.41, 22.84], [6.7, 6.69, 22.94], [2.58, 1.7, 43.35], [1.69, 7.95, 43.3], [2.58, 1.7, 41.37], [0.79, 0.81, 41.35], [3.48, 8.85, 41.35], [1.68, 7.95, 39.44], [2.58, 1.7, 39.38], [1.69, 7.96, 36.68], [2.58, 1.7, 36.63], [1.69, 7.96, 34.68], [3.48, 8.85, 34.68], [0.8, 0.81, 34.68], [2.58, 1.7, 32.73], [1.69, 7.96, 32.68], [2.58, 1.69, 29.95], [1.7, 7.94, 29.9], [2.59, 1.67, 27.96], [0.81, 0.79, 27.96], [3.49, 8.84, 27.98], [1.74, 7.85, 25.95], [0.74, 5.2, 25.96], [4.36, 7.06, 43.35], [3.47, 4.38, 43.3], [4.36, 7.06, 41.37], [2.58, 6.17, 41.35], [5.26, 5.28, 41.35], [3.47, 4.38, 39.44], [4.37, 7.06, 39.38], [3.48, 4.38, 36.68], [4.37, 7.06, 36.63], [3.48, 4.38, 34.68], [5.26, 5.28, 34.68], [2.58, 6.17, 34.68], [4.37, 7.06, 32.73], [3.48, 4.38, 32.68], [4.37, 7.07, 29.95], [3.46, 4.38, 29.9], [4.38, 7.08, 27.95], [2.57, 6.16, 27.94], [5.24, 5.3, 27.97], [3.39, 4.37, 26.12], [2.63, 1.64, 25.99], [7.94, 8.84, 43.35], [7.04, 6.16, 43.3], [7.94, 8.84, 41.37], [6.15, 7.95, 41.35], [8.83, 7.06, 41.35], [7.04, 6.17, 39.44], [7.94, 8.85, 39.38], [7.05, 6.17, 36.68], [7.94, 8.85, 36.63], [7.05, 6.17, 34.68], [8.83, 7.06, 34.68], [6.15, 7.96, 34.68], [7.94, 8.85, 32.73], [7.05, 6.17, 32.68], [7.95, 8.84, 29.95], [7.04, 6.18, 29.9], [7.97, 8.84, 27.95], [6.17, 7.98, 27.94], [8.83, 7.05, 27.93], [7.0, 6.24, 25.9], [6.1, 3.58, 25.97], [0.79, 5.27, 43.35], [8.83, 2.59, 43.3], [0.79, 5.27, 41.37], [7.94, 4.38, 41.35], [1.69, 3.49, 41.35], [8.83, 2.59, 39.44], [0.8, 5.27, 39.38], [8.83, 2.6, 36.68], [0.8, 5.28, 36.63], [8.83, 2.6, 34.68], [1.69, 3.49, 34.68], [7.94, 4.38, 34.68], [0.8, 5.28, 32.73], [8.83, 2.6, 32.68], [0.78, 5.27, 29.95], [8.83, 2.59, 29.9], [0.75, 5.27, 27.95], [7.92, 4.39, 27.97], [1.67, 3.47, 27.96], [8.83, 2.56, 26.03], [8.0, 8.86, 25.95], [6.15, 3.48, 43.35], [5.26, 0.8, 43.3], [6.15, 3.49, 41.37], [4.37, 2.59, 41.35], [7.05, 1.7, 41.35], [5.26, 0.81, 39.44], [6.15, 3.49, 39.38], [5.26, 0.81, 36.68], [6.15, 3.49, 36.63], [5.26, 0.81, 34.68], [7.05, 1.7, 34.68], [4.37, 2.6, 34.68], [6.15, 3.49, 32.73], [5.26, 0.81, 32.68], [6.15, 3.51, 29.95], [5.27, 0.82, 29.9], [6.15, 3.54, 27.96], [4.37, 2.61, 27.97], [7.07, 1.72, 27.94], [5.35, 0.9, 26.07], [4.38, 7.1, 25.95]], "largest_force_eV_per_A": 0.028}, "run_times": ["structure search with the learned potential PET-MAD and D3 (153 atoms): 171 s on 16 vCPUs (AMD EPYC).", "r²SCAN+rVV10 potentials and edges of a bulk crystal in our DFT code, 2 runs (2 to 7 atoms): 3 to 5 s each on 16 vCPUs (AMD EPYC).", "HSE06 band edges of a bulk crystal in our DFT code, 2 runs (2 to 7 atoms): 4 to 7 s each on 16 vCPUs (AMD EPYC).", "r²SCAN+rVV10 relaxation of a slab in our DFT code, 3 runs (48 to 153 atoms): 15 to 79 s each on 16 vCPUs (AMD EPYC).", "r²SCAN+rVV10 single point of a slab in our DFT code, 3 runs (48 to 153 atoms): 66 to 434 s each on 16 vCPUs (AMD EPYC, Intel Xeon)."]}